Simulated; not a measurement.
{"property": "nucleation of a metal on a surface: a small cluster, flat against heaped", "metal": "Au", "atoms": 5, "substrate": "bare tetragonal W₂N(001), of the β-Mo₂N type", "series": ["Au clusters on bare tetragonal W₂N(001), of the β-Mo₂N type, by the number of atoms", "Clusters of 5 atoms on bare tetragonal W₂N(001), of the β-Mo₂N type, by the metal", "Clusters of 5 Au atoms, by the substrate"], "slab": "The slab was cut from the bulk crystal, with 4 atomic layers. The lowest 2 are held at the bulk's places. Its cell has 96 atoms. This ordered crystal is a model of the cubic phase, whose N atoms are disordered. So a structure in which the slab's atoms have moved far can count some of that gain as binding.", "method": "Plane-wave PAW DFT, with a dipole correction, a 3×3 k-mesh and 0.15 eV of Gaussian smearing, from which the energies are extrapolated to none. PBEsol (cutoff 510 eV) chose the structures. r²SCAN+rVV10 (510 eV) and RPBE (510 eV) relaxed those again wherever they give a value, with no wider search. All are on r²SCAN+rVV10's lattice. In the DFT code each final energy had a search for lower electronic states with collinear spins, which doesn't try every magnetic order. There is no spin–orbit, zero-point or thermal term, and no vibrations were calculated. The free atom is in each method's lowest state, which needn't be the real atom's.", "search": "The learned potentials PET-MAD-S v1.6.0 and PET-OMat-S v1.0.0 (with D3) and a third one relaxed 470 random, grown and altered starts, and any that split or came within 4.3 Å of its periodic image was dropped. PBEsol at 450 eV on a 2×2 k-mesh shifted off Γ began to relax 11 of their low structures, and went on with 3, of which 2 had the full settings. A potential also chose some of the relaxations' steps, but every structure here ends on DFT's own forces (at most 0.06 eV/Å, or 0.08 in the other relaxed methods).", "definitions": "A cluster is heaped if an atom sits on top of others, or stands over 1.2 Å above one and clearly further from the slab, so an upright one counts. Any other is called flat, and can be tilted, puckered or even three-dimensional. Either may be a saddle. One under which a bond of the slab has parted counts apart, as reacted. Reactions, alloying and defects weren't searched for. But for their difference, the energies are of the lower of flat and heaped, and a positive binding is a gain.", "known_errors": "This method missed our own marks against measurements. In r²SCAN+rVV10, dimers' binding on metals had a median error of 47% (0.09 eV; always guessing the measured median gives 34%), too strong in 6 of 14, with the right sign in 10 of 11 changes over 0.1 eV. Lone atoms' binding, nearly all on metals, had a median error of 26% (0.53 eV; always guessing the measured median gives 15%), too strong in 21 of 26, with the right sign in 48 of 62 changes over 0.1 eV. Whether the flat cluster of six is the lower gave the observed wetting in 50 of 59 pairs, and wrongly said 'wets' in 9 and 'does not wet' in 0, while guessing that metals alone are wetted gets 50. No nitride, silica or passivated face was among these. A search of twice the effort from another seed, on 25 random pairs of this sort, ended over 0.1 eV lower for 8 of 129 structures and as much higher for 1 (by at most 1.2 eV, or 11% of that one's binding against free atoms). It found 6 forms that the first hadn't, and missed 3. With a denser mesh (and a metal one layer thicker) or a wider sheet, the binding per atom of 12 clusters of four against free atoms moved by at most 0.09 eV (2%). Heaped less flat moved by at most 0.11 eV (10% of its mean size), but for one case whose new search missed the lowest heap, by 2.0 eV.", "doubts": ["Some of these results are doubtful; see the notes after them."], "energies_eV": {"heaped less flat, for the whole cluster (positive if flat is lower)": {"PBEsol": 2.23, "r²SCAN+rVV10": 2.26, "RPBE": 1.29}, "binding per atom, against lone adatoms": {"PBEsol": -0.01, "r²SCAN+rVV10": 0.03, "RPBE": -0.09}, "binding of the last atom, against a lone adatom": {"PBEsol": 0.39, "r²SCAN+rVV10": 0.31}, "energy per atom over the bulk metal": {"PBEsol": -0.45, "r²SCAN+rVV10": -0.43, "RPBE": -0.57}, "binding per atom, against free atoms": {"PBEsol": 4.19, "r²SCAN+rVV10": 4.25, "RPBE": 3.02}, "binding against two clusters, of 3 and 2 atoms": {"PBEsol": 1.79, "r²SCAN+rVV10": 1.67, "RPBE": 1.24}}, "agreement_on_the_sign": {"heaped less flat, for the whole cluster (positive if flat is lower)": "all 3 methods agree", "binding per atom, against lone adatoms": "too close to tell, as a value is within 0.04 eV of zero"}, "structures_in_PBEsol": {"surface_cell_ang": [[12.1, 0.0], [0.0, 12.1]], "flat": {"shape": "planar", "raised_atoms": 0, "distances_between_neighbours_ang": [2.84, 2.84, 2.84, 2.84], "each_atom's_nearest_in_the_slab_ang": ["W 2.71, W 2.77, W 2.86, W 2.97", "W 2.71, W 2.77, W 2.86, W 2.97", "W 2.71, W 2.77, W 2.86, W 2.97", "W 2.71, W 2.77, W 2.86, W 2.97", "N 2.56"], "heights_over_the_clean_slab's_highest_atom_but_H_ang": [1.58, 1.58, 1.58, 1.58, 2.14], "largest_move_of_a_slab_atom_but_H_ang": 0.41, "bader_charge_e": -2.35, "atoms'_Hirshfeld_moments_muB": [0.0, 0.0, 0.0, 0.0, 0.0], "moment_of_the_cell_muB": 0.0, "work_function_eV": 4.56, "binding_within_the_cluster_lifted_off_and_frozen_eV": 6.56, "binding_of_that_frozen_cluster_to_the_slab_eV": 14.37, "distance_to_its_periodic_image_ang": 6.5, "atoms_from_its_middle_ang": ["Au -0.04 2.78 -0.11", "Au -2.78 0.04 -0.11", "Au 2.78 -0.04 -0.11", "Au 0.04 -2.78 -0.11", "Au 0.00 0.00 0.45"], "nearest_slab_atoms_ang": ["N 0.00 0.00 -2.11", "W -1.60 -1.60 -1.92", "W 1.60 1.60 -1.92", "W 1.49 -1.49 -2.08", "W -1.49 1.49 -2.08", "W -1.47 4.47 -1.93", "W 4.47 -1.47 -1.93", "W -4.47 1.47 -1.93", "W 1.47 -4.47 -1.93", "W 1.46 4.52 -2.01", "W 4.52 1.46 -2.01", "W -4.52 -1.46 -2.01", "W -1.46 -4.52 -2.01"]}, "heaped": {"shape": "planar", "raised_atoms": 1, "distances_between_neighbours_ang": [2.64, 2.64, 2.74, 2.84, 2.87], "each_atom's_nearest_in_the_slab_ang": ["W 2.70, W 2.85, W 2.87, W 2.87", "W 2.58", "W 2.59", "W 2.70, W 2.84, W 2.87, W 2.87", "W 5.18"], "heights_over_the_clean_slab's_highest_atom_but_H_ang": [1.58, 2.25, 2.27, 1.58, 4.51], "largest_move_of_a_slab_atom_but_H_ang": 0.1, "bader_charge_e": -1.85, "atoms'_Hirshfeld_moments_muB": [0.0, 0.0, 0.0, 0.0, 0.0], "moment_of_the_cell_muB": 0.0, "work_function_eV": 4.84, "binding_within_the_cluster_lifted_off_and_frozen_eV": 7.9, "binding_of_that_frozen_cluster_to_the_slab_eV": 10.8, "distance_to_its_periodic_image_ang": 8.6, "atoms_from_its_middle_ang": ["Au 2.94 -2.94 -0.86", "Au 0.96 -0.96 -0.19", "Au -0.98 0.98 -0.17", "Au -2.93 2.93 -0.86", "Au 0.00 -0.01 2.07"], "nearest_slab_atoms_ang": ["W 1.52 -1.51 -2.65", "W -1.49 1.50 -2.65", "W -4.49 4.49 -2.66", "W 4.51 -4.50 -2.66", "W -4.51 1.51 -2.78", "W -1.50 4.52 -2.78", "W 1.53 -4.53 -2.78", "W 4.54 -1.52 -2.78", "N -0.01 -3.06 -2.54", "N -3.04 -0.03 -2.54", "N 3.06 0.02 -2.54", "N 0.04 3.04 -2.53"]}}, "lone_adatom": {"binding_against_the_free_atom_eV": {"PBEsol": 4.2, "r²SCAN+rVV10": 4.22, "RPBE": 3.11}, "in_PBEsol": {"each_atom's_nearest_in_the_slab_ang": ["W 2.79, W 2.79, W 2.84, W 2.84"], "heights_over_the_clean_slab's_highest_atom_but_H_ang": [1.56], "largest_move_of_a_slab_atom_but_H_ang": 0.05, "bader_charge_e": -0.61, "atoms'_Hirshfeld_moments_muB": [0.0], "moment_of_the_cell_muB": 0.0, "work_function_eV": 4.18}}, "free_atom's_unpaired_electrons": {"PBEsol": 1.0, "r²SCAN+rVV10": 1.0, "RPBE": 1.0}, "bulk_metal_cohesive_energy_eV": {"PBEsol": 3.73, "r²SCAN+rVV10": 3.82, "RPBE": 2.46}, "clean_slab_in_PBEsol": {"work_function_eV": 4.0}, "other_runs": "Those of the lone adatom, the clean slab and the other references are in this pair's record of two atoms, and each smaller cluster's in its own.", "notes_on_the_results": {"doubts": ["The clean slab is magnetic in r²SCAN+rVV10, which may be an artefact, and the energies there include whatever of that magnetism the metal quenches."]}, "run_times": ["relaxations with a learned potential, and not DFT, 4 runs (101 atoms): 1 to 31 s each on one shared H100.", "search for a cluster's structures on the learned potential PET-MAD-S v1.6.0 (101 atoms): 576 s on 8 vCPUs (Intel Xeon).", "search for a cluster's structures on the learned potential PET-OMat-S v1.0.0 (101 atoms): 420 s on 8 vCPUs (AMD EPYC).", "PBEsol points of a first look at a cluster, in the DFT code, 2 runs (101 atoms): 95 to 328 s each on 8 vCPUs (AMD EPYC, Intel Xeon).", "PBEsol points of a first look at a cluster (first steps chosen on PET-OMat-S v1.0.0, corrected to them), in the DFT code, 7 runs (101 atoms): 108 to 172 s each on 8 vCPUs (AMD EPYC, Intel Xeon).", "PBEsol points of a first look at a cluster (first steps chosen on PET-MAD-S v1.6.0, corrected to them), in the DFT code, 2 runs (101 atoms): 148 to 369 s each on 8 vCPUs (Intel Xeon).", "PBEsol points that relax a cluster (first steps chosen on PET-OMat-S v1.0.0, corrected to them), in the DFT code, 2 runs (101 atoms): 76 to 368 s each on 8 vCPUs (AMD EPYC).", "PBEsol points that relax a cluster, with the search for lower states (first steps chosen on PET-OMat-S v1.0.0, corrected to them), in the DFT code, 2 runs (101 atoms): 552 to 868 s each on 32 vCPUs (Intel Xeon).", "r²SCAN+rVV10 points that relax a cluster, with the search for lower states (first steps chosen on PET-OMat-S v1.0.0, corrected to them), in the DFT code, 2 runs (101 atoms): 3,519 to 3,695 s each on 32 vCPUs (Intel Xeon).", "RPBE points that relax a cluster, with the search for lower states (first steps chosen on PET-OMat-S v1.0.0, corrected to them), in the DFT code, 2 runs (101 atoms): 841 to 948 s each on 32 vCPUs (AMD EPYC 9755, Intel Xeon).", "PBEsol single points of a cluster lifted off its slab, with the search for lower states, in the DFT code, 2 runs (5 atoms): 32 to 80 s each on 8 vCPUs (AMD EPYC, Intel Xeon)."]}